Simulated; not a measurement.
{"formula": "Fr2USe4", "space_group": "I4/mmm", "property": "effective masses", "method": {"name": "r²SCAN+rVV10 without spin–orbit coupling or phonons, as the bare bands' conductivity masses, averaged over each edge's carriers at 300 K", "program": "The DFT code and BoltzTraP2 26.3.1", "known_error": "We have no test on f bands, whose masses depend strongly on the functional."}, "notes": ["A carrier's mass is the harmonic mean over directions.", "The distance to the next band is the least at one k-point, among the states within 0.1 eV of the edge.", "Values are capped at 50 mₑ. A heavier mass is only rough, and the interpolation's noise can make it far too light.", "In reality an actinide's 5f bands are much changed by spin–orbit coupling and by correlation, which are left out, so the figures for any edge that is made of them are only a rough guide.", "Coordinates of k are in the reciprocal axes of the conventional cell.", "The remaining notes are on the crystal's structure and ground state.", "Nearly all the compounds of Fr from which the hull is built are copies of like elements' compounds, so a missing competing phase is likelier than usual.", "The ground state's two gaps alone don't show whether spin–orbit coupling has inverted the bands.", "With spin–orbit coupling a gap in r²SCAN+rVV10 is usually too narrow, unless the bands are inverted, so it needn't be nearer the real one than the gap without."], "caution": "Some of these results are doubtful; see the notes after them.", "values": {"electron_mass_mₑ": 2.7, "electron_masses_by_direction_mₑ": {"in the ab plane": 1.8, "along c": "over 50"}, "electron_density_of_states_mass_mₑ": 6.4, "effective_density_of_conduction_states_at_300_K_per_cm3": 4e+20, "conduction_bottom_at": "zone-boundary point k = (0.5, 0.5, 0)", "distance_to_the_next_conduction_band_eV": 0.0, "hole_mass_mₑ": 1.0, "hole_masses_by_direction_mₑ": {"in the ab plane": 0.8, "along c": 2.9}, "hole_density_of_states_mass_mₑ": 1.9, "effective_density_of_valence_states_at_300_K_per_cm3": 6.8e+19, "valence_top_at": "zone-boundary point k = (0.5, 0.5, 0)", "distance_to_the_next_valence_band_eV": 0.0}, "structure": {"cell": {"a": 5.432, "c": 18.074}, "sites": [["Fr", "4e", 0, 0, 0.3501], ["U", "2a", 0, 0, 0], ["Se", "4c", 0, 0.5, 0], ["Se", "4e", 0, 0, 0.1436]], "relaxed_in": "r²SCAN+rVV10", "starting_structure": "a guess, made by putting other elements into another crystal's structure, with its cell estimated from like compounds, by learned potentials and a fit to DFT's volumes"}, "ground_state": {"method": "r²SCAN+rVV10", "program": "dft", "energy_above_hull_meV_per_atom": 22, "magnetic_order": "none"}, "notes_on_the_results": {"notes": ["Electrons, whose edge lies at the zone-boundary point k = (0.5, 0.5, 0): 1.82 mₑ in the ab plane and over 4900 along c, with a harmonic mean of 2.73. Their density-of-states mass, with all bands and valleys, is 6.37 mₑ. Two bands meet at the edge, to within 5 meV.", "Spin–orbit coupling may invert these bands, which would make these masses false.", "The remaining notes are on the crystal's structure and ground state.", "In r²SCAN+rVV10, a gap as narrow as this crystal's is often half the real one, or less."]}, "run_times": {"this_property": ["r²SCAN+rVV10 single point with band energies (7 atoms, 100 k-points, bands at 30 k-points): 41 s on 4 vCPUs (Intel Xeon).", "r²SCAN+rVV10 single point with band energies, 5 runs (7 atoms, 100 k-points): from 23 s (bands at 127 k-points) to 39 s (bands at 320 k-points) on 16 vCPUs (Intel Xeon), summing to 2.8 min.", "BoltzTraP2, band interpolation and Boltzmann transport (7 atoms, 7 bands, 522 irreducible k-points): 11 s on 4 vCPUs (AMD EPYC).", "Together these used 48 vCPU-minutes."]}}